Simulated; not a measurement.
{"formula": "SrNb4O11", "space_group": "P6_322", "property": "band gap", "method": {"name": "HSE06, without phonons or spin–orbit coupling, but for the values that name the coupling", "program": "dft"}, "notes": ["HSE06's band edges were sought on its k-mesh, at points where the ground state's bands lie at or near their edges, and where its own levels pointed to a narrower gap. So a place that symmetry doesn't fix is usually taken from those bands, and is only rough.", "Coordinates of k are in the reciprocal axes of the conventional cell."], "values": {"band_gap_eV": 4.21, "gap_type": "indirect", "valence_top_at": "A", "conduction_bottom_at": "near k = (0.32, 0.32, 0.17)", "least_direct_gap_eV": 4.33, "least_direct_gap_at": "near k = (0, 0, 0.25)", "band_gap_with_spin_orbit_eV": 4.15}, "structure": {"cell": {"a": 6.28, "c": 12.35}, "sites": [["Sr", "2c", "1/3", "2/3", 0.25], ["Nb", "2d", "1/3", "2/3", 0.75], ["Nb", "6g", 0.6446, 0, 0], ["O", "4f", "1/3", "2/3", 0.0346], ["O", "6g", 0.2425, 0, 0], ["O", "12i", 0.0626, 0.4367, 0.6538]], "relaxed_in": "r²SCAN", "starting_structure": "a guess, made by putting other elements into another crystal's structure, and relaxing or resizing it with learned potentials"}, "ground_state": {"method": "r²SCAN", "program": "dft", "energy_above_hull_meV_per_atom": 0, "band_gap_eV": 3.22, "magnetic_order": "none"}, "notes_on_the_results": {"notes": ["The gap with spin–orbit coupling is HSE06's, less the 0.06 eV that the coupling takes from the gap in r²SCAN on this structure."], "on_the_method": {"known_error": "In our tests on 35 oxides of early transition metals to which it gave over 4 eV, HSE06's gap was always wider than the measured one, mostly an edge of absorption, by 1.0 eV on average."}}, "run_times": {"this_property": ["HSE06 single point with band energies (32 atoms, 18 k-points, bands at 2 k-points): 51 s on 16 vCPUs (AMD EPYC).", "r²SCAN+SOC single point with band energies (32 atoms, 32 k-points, with a search for the band edges over many further k-points): 78 s on 16 vCPUs (AMD EPYC).", "Together these used 34 vCPU-minutes.", "Of these, the runs added for a study of the band edges with spin–orbit coupling (methods run: r²SCAN+SOC) used 21 vCPU-minutes.", "A calculation may also rest on runs that weren't added for it."]}}